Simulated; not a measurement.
{"formula": "RaB4S7", "space_group": "Pmn2_1", "property": "orbital make-up of the electronic states", "method": {"name": "r²SCAN, with Löwdin's projections of the states", "program": "our DFT code", "known_error": "In our tests on 61 crystals, our DFT code and VASP agreed within 0.05 eV on a centre and 1 point on a share nine times in ten, but another choice of orbitals often changes a share by 10 to 60% of itself, and typically moves a centre by 0.1 eV, or by 0.3 for an early metal's d and 0.7 for a metal's p."}, "notes": ["Our DFT code projects the states on free atoms' orbitals, made orthogonal by Löwdin's method, and our own script averages over energy, so counts and shares are approximate.", "A shell's centre is the mean energy of the middle 80% of its filled states, over all its element's atoms, and its marks are the means around their 10% and 90% points. Its count includes its share of the bonds, so a formally empty shell has one too.", "Energies are from the valence-band top, and states are counted down to −17 eV. A shell may have gaps between its marks, so its centre is a mean and needn't be a level. Weight in a distant band can pull a mark far out, and the centre too.", "The shares of the highest filled and the lowest empty state are means over any states that are degenerate with them. Those within 0.3 eV can differ, since a flatter band nearby can outweigh that state.", "The empty d shell of Ra is projected on for the shares, and not for the counts.", "The d shell of Ra is wide enough to take in part of the neighbours' states, so its weight in the filled states can be too high.", "The values leave out spin–orbit coupling.", "The remaining notes are on the crystal's structure and ground state.", "Nearly all the compounds of Ra from which the hull is built are copies of like elements' compounds, so a missing competing phase is likelier than usual.", "The gap in r²SCAN is typically 20 to 30% too narrow, by our tests."], "caution": "Some of these results are doubtful; see the notes after them.", "structure": {"cell": {"a": 13.525, "b": 5.623, "c": 5.416}, "sites": [["Ra", "2a", 0, 0.2038, 0], ["B", "4b", 0.1248, 0.6714, 0.4098], ["B", "4b", 0.2482, 0.176, 0.4343], ["S", "2a", 0, 0.8018, 0.5272], ["S", "4b", 0.1297, 0.7145, 0.0575], ["S", "4b", 0.1305, 0.3438, 0.506], ["S", "4b", 0.2353, 0.8481, 0.5584]], "relaxed_in": "r²SCAN", "starting_structure": "a guess, made by putting other elements into another crystal's structure, with its cell estimated from like compounds, by learned potentials and a fit to DFT's volumes"}, "values": {"filled_shells": {"B 2p": {"electrons_per_atom": 2.3, "centre_eV": null, "lower_mark_eV": null, "upper_mark_eV": -2.2}, "S 3p": {"electrons_per_atom": 4.4, "centre_eV": -3.01, "lower_mark_eV": -7.3, "upper_mark_eV": -0.5}}, "shares_within_0.3_eV_of_the_valence_band_top_percent": {"S 3p": 91, "B 2p": 3, "Ra 6d": 2, "the rest": 4}, "shares_within_0.3_eV_of_the_conduction_band_bottom_percent": {"B 2p": 29, "S 3p": 17, "Ra 6d": 12, "the rest": 42}, "shares_of_the_highest_filled_state_percent": {"S 3p": 94, "B 2p": 3, "the rest": 3}, "shares_of_the_lowest_empty_state_percent": {"B 2p": 33, "Ra 6d": 23, "S 3p": 11, "the rest": 32}}, "ground_state": {"method": "r²SCAN", "program": "our DFT code", "energy_above_hull_meV_per_atom": 23, "magnetic_order": "none"}, "notes_on_the_results": {"notes": ["Part of B 2p lies far down, among the s bands, which pull its lower mark down to −13.6 eV, and can pull its centre too, which comes out at −6.70 eV, so neither is given as a value.", "The rest of the states lies in shells that aren't named, such as most elements' outer s, or in no orbital, as between the atoms. At the conduction-band bottom it is so large that the named shells are a poor description. Most metals' empty p shells aren't projected on, so their neighbours' counts and shares take in part of that weight."]}, "run_times": {"this_property": ["Our DFT code, r²SCAN single point with density of states, 2 runs (24 atoms, 75 k-points, 400-point k-mesh for the density of states): 1.8 to 2.2 min each on 16 vCPUs (Intel Xeon).", "Of these, the runs added for the analysis of the shells (methods run: r²SCAN) used 35 vCPU-minutes.", "Of these, the runs added for the analysis of the band edges (methods run: r²SCAN) used 29 vCPU-minutes.", "A calculation may also rest on runs that weren't added for it."]}}